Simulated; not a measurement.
{"film": "amorphous In–Zn oxide (In:Zn = 1:5)", "defect": "one H in an oxygen vacancy", "series": "Single H atoms in oxygen vacancies in amorphous In–Zn oxide (In:Zn = 1:5), from site to site", "method": "Plane-wave PAW DFT in our DFT code, at the one k-point (¼, ¼, ¼) and at the film's own fixed lattice. r²SCAN found the structures, with the middle of a smooth cutoff at 330 eV in the searches and then at 540 eV. HSE06, DD-PBE0 and HISS are single points at those structures, at 510 eV. DD-PBE0 has 1/ε∞ = 0.253 of exact exchange, by the film's calculated ε∞, and HISS is a double range-separated hybrid. An even number of electrons was relaxed without spin, and then tested for a lower magnetic state in r²SCAN, but in the hybrids only at saddles with a narrow gap. \"HSE06, relaxed\" is no single point, but has each structure converged again in HSE06. At each charge DFT relaxed starting structures about the site, and for a full shell that stayed there a learned potential proposed more. The lowest form at the site was taken, which needn't be the lowest in the cell. Where hops were searched, it then settled, step by step, into any lower minimum that it reaches with its electrons kept, either over less than 0.2 eV or, if that minimum is no hop away, by a way no higher than its lowest hop. Values are for the settled form unless they say otherwise. Only forms with the H on metal were searched, and a hydroxyl beside trapped electrons may lie lower. Further electrons count as the defect's if a metal within 4.2 Å of the H has a good share of them, so their trap may be a new bond beside it. Some starts at −1 moved metals or an O by 1 to 3 Å to make room for one, and how fast such a form arises is unknown. The learned potential followed up only the first round of those starts, and only where that gave a new or lower form. A hop moves an O or H by over 1.5 Å to another site, or changes what an H is bonded to. It keeps any trapped electrons at every minimum and saddle on its way, and in r²SCAN has a barrier back of at least 0.15 eV. Its barrier is r²SCAN's highest saddle over the start, with no zero-point energy or correction for images. Where it has several, those within 0.1 eV of that one were tested too, and some lower ones, as where its prefactor is large. Its rate adds the waiting time over any of them that lengthens the wait by a quarter or more in some method. An untested one may still be the slowest. A rate is along that one way, and counts no time in any minimum but the start. A hop's end may fall further. A single hop may be undone, so these aren't the activation energies of diffusion. Climbing-image nudged elastic bands (NEBs) ran towards the likeliest neighbouring minima. A saddle was sought at each hump, and any that converged was relaxed down both sides, until saddles, or NEBs with no hump, joined the two ends, or a few rounds had run. The lowest hops found are given, with each sort of end in turn. Rates are from harmonic transition-state theory with quantum modes and no thermal expansion, times Skodje and Truhlar's tunnelling factor for a parabolic barrier. A prefactor is one saddle's rate divided by exp(−barrier/kT), so it includes the zero-point energy, which the barrier leaves out. Every method's rate has r²SCAN's prefactor, in which any other mode within 15 cm⁻¹ of zero counts as 15. The modes are the whole cell's, at the lower cutoff. Structures and charges are r²SCAN's. In, Ga and Zn count as bonded to O within 2.65, 2.35 and 2.5 Å, and to H within 2.45, 2.2 and 2.25. A bond to O is broken or made if it passes that by 0.15 Å on both sides. Coordinates are in Å from the O, the vacant site, the H or the middle of two H.", "film's_making": "The film is modelled by 6 cubic, periodic and stoichiometric cells of 150 atoms, with no surface and no hydrogen of their own. A learned potential cooled each from a melt, at 30 K/ps from 1,900 to 700 K, at no pressure. Most compositions were cooled more slowly, but those like this one then tend to crystallise. 2 more of this film's cells were dropped for beginning to crystallise. r²SCAN relaxed the cells to zero pressure, though a cube keeps a shear stress of about 1 GPa, and aged them: it put a vacancy (neutral, and +2) or a proton at each O, or a hydride beside each metal atom, relaxed, undid that and relaxed again, and kept any form that was over 0.04 eV lower with no O–O or metal–metal bond. A wider search can still find lower ones. A sputtered or ALD film isn't made so, and its structure may differ.", "known_errors": "At 34 sites r²SCAN's search was repeated with twice the effort and another seed. Of their 50 lowest barriers, 37 stayed within 0.05 eV. The rest moved by a median of 24%, and three several-fold, mostly as the defect began in another form. At the full cutoff and with opposite finite differences, 12 hops' r²SCAN prefactors moved by 0.08 of a decade (root mean square; 20%), but the harmonic approximation itself wasn't tested. Converged again in cells eight times as large, in r²SCAN at the lower cutoff, 61 barriers moved by 0.10 eV (root mean square; 12% of their mean), and most where the defect rearranges the film widely. Nine more had saddles whose filled level lay over r²SCAN's conduction edge or within 0.3 eV of it, and at least four of those ionised. Even with their electrons kept at the defect, the nine fell by 25% on average (17% in HSE06 at those structures), and two by over 75%. At the same structures, 31 r²SCAN barriers differed in VASP by 0.05 eV (root mean square; 6%). Against the RPA at the same structures, 36 barriers of defects with H were on average 12% lower in r²SCAN, and 7 to 8% in HSE06 and DD-PBE0, while HISS's scattered by 12%. For 24 of bare vacancies, the root mean square difference was 5% in HSE06 and DD-PBE0, 10% in r²SCAN and 14% in HISS.", "lab_check": "We found no measured barrier or rate that is known to be this defect's, so these values are unchecked. Models of films' anneals and transistors' drift that were built on like calculations have missed their tests against measurements.", "cell": {"atoms": "In12 Zn60 O78", "side_Å": 12.29, "film's_density_g/cm³": 5.92}, "site": "cell 4, site 115 (Zn4), an O that was chosen at random, apart from its cell's others", "charges": [{"charge": "+1", "start": {"vacant_O_site_in_the_perfect_film": {"its_metals_(and_how_many_O_each_has)": "Zn at 1.95 Å (4 O), Zn at 1.96 Å (4 O), Zn at 1.96 Å (4 O), Zn at 2.01 Å (4 O)", "Bader_charge_e": -1.27, "electron's_potential_energy_over_the_mean_at_O_eV": -0.16}, "hydrogen_is": "H on metal", "hydrogen": [{"nearest_O_Å": 2.605, "its_metals": "Zn at 1.71 Å (3 O), Zn at 1.73 Å (3 O), Zn at 2.23 Å (3 O)", "Bader_charge_e": -0.46}]}, "search": "36 relaxations at neighbouring places, 23 NEBs and 29 saddles", "hops": [{"hop": "the O about the H rearrange", "saddles_on_the_way": 2, "H_moves_Å": [0.93], "film's_change": {"furthest_move": "O by 1.70 Å", "move_over_0.5_Å": "4 O and 1 Zn", "bonds_broken": "3 Zn–O", "bonds_made": "4 Zn–O"}, "saddle": {"its_unstable_mode_moves_most": "O", "hydrogen": [{"nearest_O_Å": 2.406, "its_metals": "Zn at 1.66 Å (3 O), Zn at 1.71 Å (3 O)", "Bader_charge_e": -0.44}], "imaginary_wavenumber_cm⁻¹": 94}, "end": {"hydrogen_is": "H on metal", "hydrogen": [{"nearest_O_Å": 2.392, "its_metals": "Zn at 1.65 Å (3 O), Zn at 1.77 Å (4 O), Zn at 2.07 Å (3 O)", "Bader_charge_e": -0.45}]}, "end_over_the_start_eV": {"r²SCAN": 0.21, "HSE06": 0.22, "DD-PBE0": 0.23, "HISS": 0.33, "HSE06, relaxed": 0.2}, "barrier_eV": {"r²SCAN": 0.42, "HSE06": 0.44, "DD-PBE0": 0.44, "HISS": 0.5, "HSE06, relaxed": 0.44}, "barrier's_range_across_methods": {"eV": 0.08, "percent_of_their_mean": 17}, "zero-point_change_eV": -0.02, "rates": {"100 °C": {"prefactor_THz": 29.0, "log10_of_the_rate_per_second": {"r²SCAN": 7.8, "HSE06": 7.5, "DD-PBE0": 7.5, "HISS": 6.7, "HSE06, relaxed": 7.5}, "range_in_decades": 1.0, "H's_rate_over_D's": 0.9}, "250 °C": {"prefactor_THz": 29.0, "log10_of_the_rate_per_second": {"r²SCAN": 9.4, "HSE06": 9.2, "DD-PBE0": 9.2, "HISS": 8.7, "HSE06, relaxed": 9.2}, "range_in_decades": 0.7, "H's_rate_over_D's": 1.0}, "400 °C": {"prefactor_THz": 29.0, "log10_of_the_rate_per_second": {"r²SCAN": 10.3, "HSE06": 10.2, "DD-PBE0": 10.2, "HISS": 9.7, "HSE06, relaxed": 10.2}, "range_in_decades": 0.6, "H's_rate_over_D's": 1.0}}}, {"hop": "from H on metal to a hydroxyl", "saddles_on_the_way": 1, "H_moves_Å": [2.79], "film's_change": {"furthest_move": "Zn by 0.83 Å", "move_over_0.5_Å": "1 Zn and 1 O", "bonds_made": "1 Zn–O"}, "saddle": {"its_unstable_mode_moves_most": "H", "hydrogen": [{"nearest_O_Å": 1.48, "its_metals": "Zn at 1.69 Å (3 O), Zn at 1.76 Å (3 O)", "Bader_charge_e": -0.08}], "imaginary_wavenumber_cm⁻¹": 1154}, "end": {"hydrogen_is": "a hydroxyl", "hydrogen": [{"nearest_O_Å": 0.971, "next_O_Å": 2.5, "between_those_O_Å": 3.4, "nearest_O's_metals": "Zn at 2.15 Å (4 O), Zn at 2.17 Å (3 O), Zn at 2.17 Å (4 O)", "Bader_charge_e": 0.55}], "trapped_electrons": {"of_the_highest_filled_level": "Zn with 3 O has 15% (and gains 0.53 e), Zn with 3 O has 12% (and gains 0.41 e), Zn with 3 O has 8% (and gains 0.20 e)", "closest_of_those_metals": "Zn–Zn at 2.61 Å, against 3.10 in the perfect film"}}, "end_over_the_start_eV": {"r²SCAN": -0.18, "HSE06": -0.22, "DD-PBE0": -0.22, "HISS": 0.04, "HSE06, relaxed": -0.23}, "barrier's_range_across_methods": {"eV": 0.4, "percent_of_their_mean": 25}, "zero-point_change_eV": -0.06, "rates": {"100 °C": {"prefactor_THz": 130.0, "log10_of_the_rate_per_second": {"r²SCAN": -5.0, "HSE06": -6.6, "DD-PBE0": -6.8, "HISS": -10.4, "HSE06, relaxed": -6.5}, "range_in_decades": 5.3, "H's_rate_over_D's": 2.7}, "250 °C": {"prefactor_THz": 60.0, "log10_of_the_rate_per_second": {"r²SCAN": 0.1, "HSE06": -1.0, "DD-PBE0": -1.2, "HISS": -3.7, "HSE06, relaxed": -0.9}, "range_in_decades": 3.8, "H's_rate_over_D's": 1.9}, "400 °C": {"prefactor_THz": 45.0, "log10_of_the_rate_per_second": {"r²SCAN": 3.0, "HSE06": 2.2, "DD-PBE0": 2.0, "HISS": 0.1, "HSE06, relaxed": 2.2}, "range_in_decades": 3.0, "H's_rate_over_D's": 1.6}}}, {"hop": "from H on metal to a hydroxyl", "saddles_on_the_way": 2, "H_moves_Å": [3.35], "film's_change": {"furthest_move": "O by 1.16 Å", "move_over_0.5_Å": "1 O and 1 In", "bonds_broken": "2 Zn–O", "bonds_made": "1 In–O and 1 Zn–O"}, "saddle": {"its_unstable_mode_moves_most": "H", "hydrogen": [{"nearest_O_Å": 1.425, "next_O_Å": 2.66, "between_those_O_Å": 3.03, "nearest_O's_metals": "Zn at 1.84 Å (3 O), In at 2.15 Å (6 O), Zn at 2.42 Å (5 O)", "its_metals": "Zn at 1.77 Å (3 O), Zn at 1.88 Å (3 O), Zn at 2.24 Å (3 O)", "Bader_charge_e": -0.05}], "imaginary_wavenumber_cm⁻¹": 1203}, "end": {"hydrogen_is": "a hydroxyl", "hydrogen": [{"nearest_O_Å": 1.005, "between_those_O_Å": 2.53, "nearest_O's_metals": "Zn at 2.03 Å (3 O), Zn at 2.10 Å (5 O), In at 2.20 Å (6 O)", "Bader_charge_e": 0.62}], "trapped_electrons": {"of_the_highest_filled_level": "Zn with 3 O has 10% (and gains 0.42 e), Zn with 3 O has 10% (and gains 0.40 e), Zn with 3 O has 10% (and gains 0.28 e)", "closest_of_those_metals": "Zn–Zn at 2.62 Å, against 3.14 in the perfect film"}}, "end_over_the_start_eV": {"r²SCAN": -0.08, "HSE06": -0.13, "DD-PBE0": -0.12, "HISS": 0.11, "HSE06, relaxed": -0.14}, "barrier_eV": {"r²SCAN": 1.47, "HSE06": 1.7, "DD-PBE0": 1.72, "HISS": 2.16, "HSE06, relaxed": 1.7}, "barrier's_range_across_methods": {"eV": 0.69, "percent_of_their_mean": 39}, "zero-point_change_eV": -0.16, "rates": {"100 °C": {"prefactor_THz": 44000.0, "log10_of_the_rate_per_second": {"r²SCAN": -3.2, "HSE06": -6.3, "DD-PBE0": -6.6, "HISS": -12.5, "HSE06, relaxed": -6.3}, "range_in_decades": 9.3, "H's_rate_over_D's": 3.2}, "250 °C": {"prefactor_THz": 12000.0, "log10_of_the_rate_per_second": {"r²SCAN": 1.9, "HSE06": -0.3, "DD-PBE0": -0.5, "HISS": -4.7, "HSE06, relaxed": -0.3}, "range_in_decades": 6.6, "H's_rate_over_D's": 2.0}, "400 °C": {"prefactor_THz": 7200.0, "log10_of_the_rate_per_second": {"r²SCAN": 4.8, "HSE06": 3.2, "DD-PBE0": 3.0, "HISS": -0.3, "HSE06, relaxed": 3.2}, "range_in_decades": 5.2, "H's_rate_over_D's": 1.7}}, "notes": ["Its prefactor is unusually large, as the modes are much softer at the saddle. The harmonic rate may be too high, or another of its saddles may limit it."]}]}], "note_on_the_runs": "A run of rough relaxations has up to four, with the time of all and the steps of the longest.", "run_times": ["rough r²SCAN relaxations of a search, in our DFT code, 9 runs (150 atoms): 329 to 1,757 s each on 4 vCPUs (AMD EPYC, Intel Xeon).", "rough r²SCAN bands, with their saddles and descents, in our DFT code, 17 runs (150 atoms): 278 to 4,645 s each on 8 vCPUs (AMD EPYC, Intel Xeon).", "rough r²SCAN bands, with their saddles and descents, in our DFT code, 6 runs (150 atoms): 349 to 1,042 s each on 4 vCPUs (AMD EPYC, Intel Xeon).", "r²SCAN saddle search and single point, in our DFT code, 3 runs (150 atoms): 173 to 351 s each on 8 vCPUs (AMD EPYC, Intel Xeon).", "single points in HSE06, DD-PBE0, HISS, with the search for lower states, in our DFT code, 6 runs (150 atoms): 39 to 117 s each on one H100.", "HSE06 saddle search and single point, in our DFT code, 3 runs (150 atoms): 26 to 35 s each on one H100.", "r²SCAN relaxation and single point, in our DFT code, 3 runs (150 atoms): 132 to 147 s each on 8 vCPUs (AMD EPYC).", "HSE06 relaxation and single point, in our DFT code, 3 runs (150 atoms): 22 to 31 s each on one H100.", "the whole cell's rough r²SCAN force constants, by finite differences, in our DFT code, 4 runs (150 atoms): 153 to 169 s each on one H100."]}